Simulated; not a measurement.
{"reaction": "Mo(N(CH3)2)4 + SiH2Cl2 → Mo(N(CH3)2)3Cl + SiH2ClN(CH3)2", "what": "Exchange of ligands in the gas: N(CH3)2 on Mo changes places with Cl on the Si of SiH2Cl2.", "about": "One reaction of two uncharged molecules in the gas. The first is a precursor for atomic layer or chemical vapour deposition, a fragment of one or the product of its earlier exchanges, and the other a co-reactant, etchant, by-product or radical that it may meet. Such reactions run where doses overlap, and are only analogues of those on a surface. The reaction was listed by rule, so the same pair may react faster in another way, and its molecules may never have been made. Each is taken as a monomer, though some, such as BH3 and many of Al's, dimerise. Formulas show which atoms are joined, and no multiple bonds.", "method": {"program": "PySCF 2.15.1, in Gaussian basis sets with density fitting. Elements beyond Kr have scalar-relativistic core potentials, and lighter ones no relativity.", "search": "The learned potential OrbMol-v2 searched each molecule's shapes, conformers and spins. It sought the path from random guesses with the bonds half made, and by drawing the free molecules together, and followed each saddle down on both sides. Isomers of one complex are taken to interconvert freely.", "structures": "The lowest few forms of each molecule and the lowest path's saddles were relaxed in ωB97X-D3(BJ), in def2-TZVP with def2-SVP on C and H. So were that path's intermediates, and the reactants' complex and the deepest one where the potential binds them by over 34 kJ/mol, in one whole spin. That functional also gave the harmonic vibrations (by finite differences), the dipoles, the Mayer bond orders and the Hirshfeld charges, whose free atoms are spherical, spin-restricted Hartree–Fock ones.", "energies": "Single points on those structures in def2-TZVPD, with no counterpoise correction. ωB97M-V is the main method, and each molecule has the spin that is lowest in it. Open shells are unrestricted, and so is a singlet saddle, pair's complex or molecule with a partly filled d shell, where ωB97X-D3(BJ) finds that lower. Those states were tested for stability only in that functional, from which the others start. The d⁰ molecules of Cr, Ru and Os were tested too, unless a doubt says otherwise, but are taken as open shells only where all four functionals prefer that by 8 kJ/mol or more, since exact exchange favours it. Other singlet molecules are restricted and untested. r²SCAN has no exact exchange, and usually puts barriers too low. Spin–orbit coupling is left out, but for the levels of free O, OH and halogen atoms, which are from separate first-order PBE0 runs in our DFT code.", "thermal_terms": "Ideal gases at 1 bar, of rigid rotors with unscaled harmonic vibrations, each in one conformer. The entropy of modes under about 100 cm⁻¹ is damped by Grimme's formula. All the methods share these terms.", "rates": "Transition-state theory from the free reactants over each saddle, with Eckart's tunnelling. That is in series with their meeting, as hard spheres 5 Å across, and with the products' parting, by detailed balance with such a meeting (or for a single product, with its falling apart at kT/h). They're forward rates, in the limit of high pressure, with any complex in a steady state. An error of 10 kJ/mol changes one eightfold at 300 °C. The shared entropies' error can be tenfold too, and isn't in the spread."}, "known_errors": ["Against measurements on small molecules, ωB97M-V missed three of our five marks. Its reaction enthalpies are off by 7 kJ/mol on average (8%) in 27 cases with no transition metal, which passed, and by 20 (24%) in 14 with one, which missed. Its 16 rates of abstraction are off threefold on average, which passed. Its 12 other rates are off twentyfold, and their changes between like cases by 106%, which missed. The worst are its only two of transition metals: Ti(NMe2)4 with NH3 is ten million times too slow, for no known reason, and Fe(CO)4 with H2, which changes spin, 20,000 times too fast. Its 20 activation energies are off by 7 kJ/mol (42%), which missed. In that order CCSD(T), which lacks that Ti case, is off by 6%, 16%, elevenfold, eightfold and 21%. Four more cases have no calculated rate. Nearly all the rates are of silanes and germanes, and none is of Mo, W, Ru, Rh or Ir, nor of an exchange between centres, a silylation, an addition to an oxo or a transfer of O.", "In 47 random cases with a rate, most of them small, a separate search from other random starts gave one over ten times higher in 1 (2%), by 300,000 times, and over ten times lower in 2.", "DFT refines only the potential's lowest saddle for a stage, unless that fails. "], "molecules": {"Mo(N(CH3)2)4": {"spin": "singlet", "reacting_bonds": ["Mo–N 1.93 Å, order 0.96"], "charges_e": ["Mo +0.64"], "dipole_D": 0.0, "symmetry_number": 4}, "SiH2Cl2": {"spin": "singlet", "reacting_bonds": ["Si–Cl 2.04 Å, order 1.18"], "charges_e": ["Si +0.35"], "dipole_D": 1.23, "symmetry_number": 2}, "Mo(N(CH3)2)3Cl": {"spin": "singlet", "other_spins_over_it_kJ_mol": {"triplet": {"ωB97M-V": 15.7, "PW6B95-D3(BJ)": 16.7, "PBE0-D3(BJ)": 8.4, "r²SCAN-D4": 3.2}}, "reacting_bonds": ["Mo–Cl 2.31 Å, order 0.95"], "charges_e": ["Mo +0.60"], "dipole_D": 3.88, "symmetry_number": 1}, "SiH2ClN(CH3)2": {"spin": "singlet", "reacting_bonds": ["Si–N 1.70 Å, order 1.21"], "charges_e": ["Si +0.36"], "dipole_D": 2.21, "symmetry_number": 1}}, "reaction_enthalpy_at_298_K_kJ_mol": {"ωB97M-V": -45.4, "PW6B95-D3(BJ)": -46.8, "PBE0-D3(BJ)": -43.3, "r²SCAN-D4": -43.4, "range": "3.5 kJ/mol, 8% of their mean size", "signs": "agree"}, "of_which_zero_point_kJ_mol": 4.0, "reaction_entropy_at_298_K_J_mol_K": 25.0, "ωB97M-V_reaction_free_energy_at_1_bar_kJ_mol": {"100 °C": -54.6, "200 °C": -56.9, "300 °C": -59.2, "400 °C": -61.3}, "paths": [{"whole_spin": "singlet", "tries": 296, "path": "The lowest found. A lower one may exist.", "stages": [{"saddle_between": "the reactants' complex and the products' complex, by descents on the potential, whose saddle is like this one", "imaginary_mode_cm-1": "70i", "enthalpy_over_the_free_reactants_at_298_K_kJ_mol": {"ωB97M-V": 18.5, "PW6B95-D3(BJ)": 14.7, "PBE0-D3(BJ)": 26.2, "r²SCAN-D4": 26.9, "range": "12.2 kJ/mol, 57% of their mean size", "signs": "agree"}, "of_which_zero_point_kJ_mol": 8.7, "entropy_at_298_K_J_mol_K": -192.2, "parting": ["Mo–N 1.99 Å, order 0.80", "Si–Cl 2.06 Å, order 1.06"], "forming": ["Mo–Cl 3.06 Å, order 0.19", "Si–N 2.82 Å, order 0.09"], "charge_on_the_first_reactants_atoms_e": -0.05, "structure_Å": "Mo 0.00 0.00 0.00; C 0.53 -1.42 -2.49; H 1.51 -1.32 -2.01; H 0.62 -1.03 -3.52; H 0.31 -2.51 -2.57; N -0.50 -0.72 -1.73; C -1.79 -0.89 -2.37; H -1.72 -0.66 -3.45; H -2.18 -1.92 -2.27; H -2.53 -0.20 -1.94; C 2.04 1.49 -1.57; H 2.96 1.08 -2.04; H 2.21 2.56 -1.39; H 1.22 1.39 -2.30; N 1.72 0.77 -0.35; C 2.77 0.89 0.64; H 2.47 0.39 1.58; H 2.99 1.95 0.87; H 3.71 0.43 0.29; C 1.62 -2.21 1.02; H 1.39 -3.23 0.68; H 2.24 -1.73 0.25; H 2.23 -2.29 1.94; N 0.41 -1.44 1.26; C -0.43 -2.14 2.22; H 0.16 -2.41 3.12; H -1.27 -1.53 2.56; H -0.84 -3.09 1.81; C -1.34 2.54 -0.46; H -0.48 2.99 -0.99; H -1.96 3.36 -0.08; H -1.94 1.98 -1.19; N -0.92 1.65 0.62; C -0.22 2.39 1.66; H 0.60 3.01 1.25; H 0.22 1.70 2.39; H -0.91 3.06 2.21; Cl -2.92 -0.73 0.58; Si -3.03 0.58 2.16; H -1.78 0.72 2.92; H -4.04 -0.06 3.03; Cl -3.88 2.37 1.66"}], "lowest_complexes_found": [{"what": "the products' complex", "enthalpy_over_the_free_reactants_at_298_K_kJ_mol": {"ωB97M-V": -84.0, "PW6B95-D3(BJ)": -84.0, "PBE0-D3(BJ)": -73.6, "r²SCAN-D4": -66.0, "range": "18.0 kJ/mol, 23% of their mean size", "signs": "agree"}, "entropy_at_298_K_J_mol_K": -215.7, "parting": ["Mo–N 2.34 Å, order 0.35", "Si–Cl 4.70 Å, order 0.00"], "forming": ["Mo–Cl 2.33 Å, order 1.01", "Si–N 1.80 Å, order 0.84"], "other_bonds_between_the_two": ["N–Si 2.01 Å, order 0.52"], "charge_on_the_first_reactants_atoms_e": 0.43}, {"what": "an intermediate with both the old and the new bonds, off the path that was found", "enthalpy_over_the_free_reactants_at_298_K_kJ_mol": {"ωB97M-V": -27.7, "PW6B95-D3(BJ)": -34.7, "PBE0-D3(BJ)": -23.2, "r²SCAN-D4": -17.4, "range": "17.3 kJ/mol, 67% of their mean size", "signs": "agree"}, "entropy_at_298_K_J_mol_K": -190.4, "parting": ["Mo–N 2.14 Å, order 0.49", "Si–Cl 2.15 Å, order 0.86"], "forming": ["Mo–Cl 2.73 Å, order 0.41", "Si–N 1.97 Å, order 0.62"], "charge_on_the_first_reactants_atoms_e": 0.25}]}], "rates": {"°C": [100, 200, 300, 400], "log10_rate_constant_cm3_per_molecule_and_s": {"ωB97M-V": [-19.0, -18.3, -17.7, -17.3], "PW6B95-D3(BJ)": [-18.5, -17.8, -17.4, -17.0], "PBE0-D3(BJ)": [-20.1, -19.1, -18.4, -17.9], "r²SCAN-D4": [-20.2, -19.2, -18.5, -18.0], "range": [1.7, 1.4, 1.1, 1.0]}, "ωB97M-V_log10_chance_per_collision": [-9.4, -8.7, -8.2, -7.8], "ωB97M-V_limited_at_300_°C_by": "a saddle", "ωB97M-V_tunnelling_factor_at_the_highest_saddle": [1.0, 1.0, 1.0, 1.0]}, "run_times": ["search over shapes, conformers and spins, with the learned potential OrbMol-v2, 2 runs (29 to 37 atoms): 168 to 236 s each on 16 vCPUs (AMD EPYC).", "ωB97X-D3(BJ) relaxations and vibrations, and single points in four functionals, in PySCF, 2 runs (29 to 37 atoms): 5,296 to 9,004 s each on 16 vCPUs (AMD EPYC, Intel Xeon).", "search over shapes, conformers and spins, with the learned potential OrbMol-v2, 2 runs (5 to 13 atoms): 13 to 32 s each on 4 vCPUs (AMD EPYC, Intel Xeon).", "ωB97X-D3(BJ) relaxations and vibrations, and single points in four functionals, in PySCF (5 atoms): 66 s on 4 vCPUs (AMD EPYC).", "ωB97X-D3(BJ) relaxations and vibrations, and single points in four functionals, in PySCF (13 atoms): 227 s on 8 vCPUs (Intel Xeon).", "search for a reaction's path, with the learned potential OrbMol-v2, 2 runs (42 atoms): 3,525 to 3,604 s each on 16 vCPUs (AMD EPYC).", "ωB97X-D3(BJ) saddle search and vibrations, and single points in four functionals, in PySCF (42 atoms): 10,285 s on 32 vCPUs (AMD EPYC).", "ωB97X-D3(BJ) relaxation of a complex, its vibrations, and single points in four functionals, in PySCF, 2 runs (42 atoms): 13,177 to 16,842 s each on 32 vCPUs (AMD EPYC)."]}